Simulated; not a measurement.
{"formula": "RaLa2PdO5", "space_group": "P4/mbm", "property": "Bader charges", "method": {"name": "r²SCAN, with Bader's analysis of the density", "program": "our DFT code", "known_error": "In our tests on over 100 crystals, our DFT code's and VASP's mean charges of an element differed by 0.01 e in the median, and by about 0.3 e at most, in perchlorates, where our DFT code's match a calculation with all the electrons."}, "notes": ["Sites are numbered by element in the order of the structure's list, and are given only where an element's atoms differ by 0.05 e or more.", "A Bader charge is not an oxidation state: in a salt it's usually smaller, and in an alloy it also counts how the atoms share the space.", "Our own script averages the atoms' charges, and gives any maximum of the density on a bond between two like atoms of a non-metal or metalloid to those atoms.", "The values leave out spin–orbit coupling.", "The remaining notes are on the crystal's structure and ground state.", "Nearly all the compounds of Ra from which the hull is built are copies of like elements' compounds, so a missing competing phase is likelier than usual.", "In our tests on compounds of Rh, Ir, Pd, Pt or Au with oxygen or a halogen, the gap in r²SCAN was typically 30 to 50% narrower than HSE06's, which may itself be too wide."], "values": {"mean_charges_e": {"Ra": 1.58, "La": 2.08, "Pd": 0.72, "O": -1.29}, "charges_of_unlike_sites_e": {"O1": -1.42, "O2": -1.26}, "mean_basin_volumes_Å3": {"Ra": 26.2, "La": 17.4, "Pd": 16.9, "O": 13.1}}, "structure": {"cell": {"a": 6.926, "c": 5.981}, "sites": [["Ra", "2a", 0, 0, 0], ["La", "4h", 0.1752, 0.6752, 0.5], ["Pd", "2d", 0, 0.5, 0], ["O", "2b", 0, 0, 0.5], ["O", "8k", 0.3603, 0.8603, 0.2474]], "relaxed_in": "r²SCAN", "starting_structure": "a guess, made by putting other elements into another crystal's structure, with its cell estimated from like compounds, by learned potentials and a fit to DFT's volumes"}, "ground_state": {"method": "r²SCAN", "program": "our DFT code", "energy_above_hull_meV_per_atom": 0, "magnetic_order": "none"}, "run_times": {"this_property": ["Our DFT code, r²SCAN single point with Bader charges (18 atoms, 128 k-points): 66 s on 4 vCPUs (Intel Xeon)."]}}